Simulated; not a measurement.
{"series": "Reactions of MoOF4 in the gas: exchange at Mo–F", "what_changes": "the other molecule", "about": "These values are gathered from the members' own records, and the series may have further members that aren't given here. A pair of members is compared in the methods that have both. The methods disagree on it if two put it in opposite orders, each by more than any stated margin, and it's otherwise too close to tell if one is within that margin. Signs are counted likewise. A percentage is null where the mean size is within the margin. Agreement between methods doesn't show that they're right.", "quantities": [{"quantity": "the reaction's enthalpy at 298 K, in kJ/mol", "methods_and_checks": ["Single points in def2-TZVPD in PySCF, on ωB97X-D3(BJ) structures (or in a few cases ωB97X-V's) that the learned potential OrbMol-v2 proposed, with harmonic thermal terms. Each is one reaction of free molecules in the gas, which was listed by rule, and the pair may react faster in another way. Against measurements on small molecules, ωB97M-V missed three of our five marks. Its reaction enthalpies are off by 7 kJ/mol on average (8%) in 27 cases with no transition metal, which passed, and by 20 (24%) in 14 with one, which missed. Its 16 rates of abstraction are off threefold on average, which passed. Its 12 other rates are off twentyfold, and their changes between like cases by 106%, which missed. The worst are its only two of transition metals: Ti(NMe2)4 with NH3 is ten million times too slow, for no known reason, and Fe(CO)4 with H2, which changes spin, 20,000 times too fast. Its 20 activation energies are off by 7 kJ/mol (42%), which missed. In that order CCSD(T), which lacks that Ti case, is off by 6%, 16%, elevenfold, eightfold and 21%. Four more cases have no calculated rate. Nearly all the rates are of silanes and germanes, and none is of Mo, W, Ru, Rh or Ir, nor of an exchange between centres, a silylation, an addition to an oxo or a transfer of O."], "members": [{"member": "MoOF4 + (CH3)2NNH2 → MoO(CH3N(CH3)NH)F3 + HF", "note": "Its own record has doubts.", "ωB97M-V": -24.5, "PW6B95-D3(BJ)": -35.1, "PBE0-D3(BJ)": -31.3, "r²SCAN-D4": -19.4}, {"member": "MoOF4 + (CH3)3CNH2 → MoO((CH3)3CNH)F3 + HF", "ωB97M-V": 11.8, "PW6B95-D3(BJ)": 1.6, "PBE0-D3(BJ)": 3.4, "r²SCAN-D4": 17.3}, {"member": "MoOF4 + Al(C2H5)3 → MoO(C2H5)F3 + Al(C2H5)2F", "note": "Its own record has doubts.", "ωB97M-V": -100.5, "PW6B95-D3(BJ)": -102.5, "PBE0-D3(BJ)": -96.0, "r²SCAN-D4": -87.8}, {"member": "MoOF4 + Al(CH3)2Cl → MoOClF3 + Al(CH3)2F", "ωB97M-V": -1.1, "PW6B95-D3(BJ)": -8.5, "PBE0-D3(BJ)": -4.1, "r²SCAN-D4": -2.7}, {"member": "MoOF4 + Al(CH3)3 → MoO(CH3)F3 + Al(CH3)2F", "note": "Its own record has doubts.", "ωB97M-V": -84.2, "PW6B95-D3(BJ)": -84.9, "PBE0-D3(BJ)": -78.9, "r²SCAN-D4": -69.9}, {"member": "MoOF4 + Al(N(CH3)2)3 → MoO(N(CH3)2)F3 + Al(N(CH3)2)2F", "note": "Its own record has doubts.", "ωB97M-V": -94.2, "PW6B95-D3(BJ)": -103.9, "PBE0-D3(BJ)": -101.4, "r²SCAN-D4": -95.6}, {"member": "MoOF4 + AlCl3 → MoOClF3 + AlCl2F", "note": "Its own record has doubts.", "ωB97M-V": -1.8, "PW6B95-D3(BJ)": -8.6, "PBE0-D3(BJ)": -4.8, "r²SCAN-D4": -4.0}, {"member": "MoOF4 + AlH(CH3)2 → MoH(O)F3 + Al(CH3)2F", "note": "Its own record has doubts.", "ωB97M-V": -88.2, "PW6B95-D3(BJ)": -85.0, "PBE0-D3(BJ)": -80.9, "r²SCAN-D4": -68.6}, {"member": "MoOF4 + AlH3 → MoH(O)F3 + AlH2F", "note": "Its own record has doubts.", "ωB97M-V": -80.0, "PW6B95-D3(BJ)": -76.7, "PBE0-D3(BJ)": -72.4, "r²SCAN-D4": -60.2}, {"member": "MoOF4 + AlI3 → MoOF3I + AlFI2", "ωB97M-V": -5.4, "PW6B95-D3(BJ)": -13.7, "PBE0-D3(BJ)": -7.0, "r²SCAN-D4": -9.8}, {"member": "MoOF4 + BCl3 → MoOClF3 + BCl2F", "ωB97M-V": -39.5, "PW6B95-D3(BJ)": -46.2, "PBE0-D3(BJ)": -41.9, "r²SCAN-D4": -40.7}, {"member": "MoOF4 + BH3 → MoH(O)F3 + BH2F", "ωB97M-V": -41.8, "PW6B95-D3(BJ)": -42.1, "PBE0-D3(BJ)": -38.7, "r²SCAN-D4": -21.3}, {"member": "MoOF4 + CH3CH(CH3)OH → MoO(CH3CH(CH3)O)F3 + HF", "ωB97M-V": -10.2, "PW6B95-D3(BJ)": -17.6, "PBE0-D3(BJ)": -15.6, "r²SCAN-D4": -10.6}, {"member": "MoOF4 + CH3OH → MoO(CH3O)F3 + HF", "ωB97M-V": -4.4, "PW6B95-D3(BJ)": -10.5, "PBE0-D3(BJ)": -10.4, "r²SCAN-D4": -6.3}, {"member": "MoOF4 + H2O2 → MoO(OOH)F3 + HF", "ωB97M-V": 7.8, "PW6B95-D3(BJ)": 4.9, "PBE0-D3(BJ)": 6.2, "r²SCAN-D4": 1.6}, {"member": "MoOF4 + HCOOH → MoO(HCOO)F3 + HF", "ωB97M-V": 18.4, "PW6B95-D3(BJ)": 19.1, "PBE0-D3(BJ)": 22.5, "r²SCAN-D4": 22.7}, {"member": "MoOF4 + HCl → MoOClF3 + HF", "note": "Its own record has doubts.", "ωB97M-V": 23.6, "PW6B95-D3(BJ)": 15.4, "PBE0-D3(BJ)": 14.3, "r²SCAN-D4": 22.7}, {"member": "MoOF4 + HI → MoOF3I + HF", "note": "Its own record has doubts.", "ωB97M-V": 31.4, "PW6B95-D3(BJ)": 16.6, "PBE0-D3(BJ)": 16.1, "r²SCAN-D4": 28.3}, {"member": "MoOF4 + HN(CH3)2 → MoO(N(CH3)2)F3 + HF", "ωB97M-V": 8.5, "PW6B95-D3(BJ)": -0.5, "PBE0-D3(BJ)": -1.5, "r²SCAN-D4": 10.6}, {"member": "MoOF4 + N2H4 → MoO(NH2NH)F3 + HF", "ωB97M-V": -6.3, "PW6B95-D3(BJ)": -15.9, "PBE0-D3(BJ)": -14.6, "r²SCAN-D4": -3.7}, {"member": "MoOF4 + Si2Cl6 → MoO(SiCl3)F3 + SiCl3F", "ωB97M-V": -54.3, "PW6B95-D3(BJ)": -47.9, "PBE0-D3(BJ)": -36.1, "r²SCAN-D4": -29.3}, {"member": "MoOF4 + Si2H6 → MoH(O)F3 + SiH3SiH2F", "ωB97M-V": -9.4, "PW6B95-D3(BJ)": -5.1, "PBE0-D3(BJ)": -0.1, "r²SCAN-D4": 13.8}, {"member": "MoOF4 + Si2H6 → MoO(SiH3)F3 + SiH3F", "note": "Its own record has doubts.", "ωB97M-V": -42.8, "PW6B95-D3(BJ)": -36.5, "PBE0-D3(BJ)": -23.9, "r²SCAN-D4": -9.1}, {"member": "MoOF4 + SiCl4 → MoOClF3 + SiCl3F", "note": "Its own record has doubts.", "ωB97M-V": -29.8, "PW6B95-D3(BJ)": -35.9, "PBE0-D3(BJ)": -30.9, "r²SCAN-D4": -33.5}, {"member": "MoOF4 + SiH(CH3)3 → MoH(O)F3 + SiF(CH3)3", "note": "Its own record has doubts.", "ωB97M-V": -48.1, "PW6B95-D3(BJ)": -42.6, "PBE0-D3(BJ)": -38.3, "r²SCAN-D4": -26.5}, {"member": "MoOF4 + SiH2Cl2 → MoH(O)F3 + SiHCl2F", "ωB97M-V": -37.3, "PW6B95-D3(BJ)": -31.7, "PBE0-D3(BJ)": -27.6, "r²SCAN-D4": -16.8}, {"member": "MoOF4 + SiH2Cl2 → MoO(SiHCl2)F3 + HF", "ωB97M-V": 89.2, "PW6B95-D3(BJ)": 86.5, "PBE0-D3(BJ)": 84.3, "r²SCAN-D4": 113.1}, {"member": "MoOF4 + SiH2Cl2 → MoOClF3 + SiH2ClF", "ωB97M-V": -22.4, "PW6B95-D3(BJ)": -28.9, "PBE0-D3(BJ)": -23.8, "r²SCAN-D4": -24.6}, {"member": "MoOF4 + SiH2I2 → MoOF3I + SiH2FI", "note": "Its own record has doubts.", "ωB97M-V": -26.5, "PW6B95-D3(BJ)": -35.5, "PBE0-D3(BJ)": -27.1, "r²SCAN-D4": -29.5}, {"member": "MoOF4 + SiH3N(CH3)2 → MoO(N(CH3)2)F3 + SiH3F", "note": "Its own record has doubts.", "ωB97M-V": -69.3, "PW6B95-D3(BJ)": -79.6, "PBE0-D3(BJ)": -74.1, "r²SCAN-D4": -70.5}, {"member": "MoOF4 + SiH4 → MoO(SiH3)F3 + HF", "ωB97M-V": 88.3, "PW6B95-D3(BJ)": 87.3, "PBE0-D3(BJ)": 84.6, "r²SCAN-D4": 115.3}, {"member": "MoOF4 + SiHCl3 → MoO(SiCl3)F3 + HF", "ωB97M-V": 94.2, "PW6B95-D3(BJ)": 90.5, "PBE0-D3(BJ)": 88.1, "r²SCAN-D4": 116.2}, {"member": "MoOF4 + TiCl4 → MoOClF3 + TiCl3F", "note": "Its own record has doubts.", "ωB97M-V": -5.5, "PW6B95-D3(BJ)": -6.0, "PBE0-D3(BJ)": -6.2, "r²SCAN-D4": -5.1}, {"member": "MoOF4 + Zn(C2H5)2 → MoO(C2H5)F3 + Zn(C2H5)F", "ωB97M-V": -14.4, "PW6B95-D3(BJ)": -16.5, "PBE0-D3(BJ)": -12.0, "r²SCAN-D4": -1.8}], "agreement": {"margin": 4.0, "all methods": {"on_each_member's_sign": {"agree": 26, "disagree": 1, "too_close_to_tell": 7}, "on_each_pair's_order": {"agree": 474, "disagree": 29, "too_close_to_tell": 58}}, "PW6B95-D3(BJ) against ωB97M-V": {"on_each_member's_sign": {"agree": 30, "disagree": 0, "too_close_to_tell": 4}, "on_each_pair's_order": {"agree": 507, "disagree": 2, "too_close_to_tell": 52}, "mean_difference": -3.74, "mean_absolute_difference_as_percent_of_the_mean_size": 15.0, "mean_absolute_difference_in_changes_between_members_as_percent_of_their_mean_size": 12.3}, "PBE0-D3(BJ) against ωB97M-V": {"on_each_member's_sign": {"agree": 29, "disagree": 0, "too_close_to_tell": 5}, "on_each_pair's_order": {"agree": 498, "disagree": 8, "too_close_to_tell": 55}, "mean_difference": -0.335, "mean_absolute_difference_as_percent_of_the_mean_size": 16.1, "mean_absolute_difference_in_changes_between_members_as_percent_of_their_mean_size": 16.2}, "r²SCAN-D4 against ωB97M-V": {"on_each_member's_sign": {"agree": 28, "disagree": 1, "too_close_to_tell": 5}, "on_each_pair's_order": {"agree": 483, "disagree": 23, "too_close_to_tell": 55}, "mean_difference": 8.32, "mean_absolute_difference_as_percent_of_the_mean_size": 26.6, "mean_absolute_difference_in_changes_between_members_as_percent_of_their_mean_size": 24.4}}}, {"quantity": "the enthalpy of the fastest path's highest saddle over the free reactants at 298 K, in kJ/mol", "methods_and_checks": ["Single points in def2-TZVPD in PySCF, on ωB97X-D3(BJ) structures (or in a few cases ωB97X-V's) that the learned potential OrbMol-v2 proposed, with harmonic thermal terms. Each is one reaction of free molecules in the gas, which was listed by rule, and the pair may react faster in another way. Against measurements on small molecules, ωB97M-V missed three of our five marks. Its reaction enthalpies are off by 7 kJ/mol on average (8%) in 27 cases with no transition metal, which passed, and by 20 (24%) in 14 with one, which missed. Its 16 rates of abstraction are off threefold on average, which passed. Its 12 other rates are off twentyfold, and their changes between like cases by 106%, which missed. The worst are its only two of transition metals: Ti(NMe2)4 with NH3 is ten million times too slow, for no known reason, and Fe(CO)4 with H2, which changes spin, 20,000 times too fast. Its 20 activation energies are off by 7 kJ/mol (42%), which missed. In that order CCSD(T), which lacks that Ti case, is off by 6%, 16%, elevenfold, eightfold and 21%. Four more cases have no calculated rate. Nearly all the rates are of silanes and germanes, and none is of Mo, W, Ru, Rh or Ir, nor of an exchange between centres, a silylation, an addition to an oxo or a transfer of O."], "members": [{"member": "MoOF4 + (CH3)2NNH2 → MoO(CH3N(CH3)NH)F3 + HF", "note": "Its own record has doubts.", "ωB97M-V": -27.1, "PW6B95-D3(BJ)": -31.8, "PBE0-D3(BJ)": -31.2, "r²SCAN-D4": -37.5}, {"member": "MoOF4 + (CH3)3CNH2 → MoO((CH3)3CNH)F3 + HF", "ωB97M-V": 20.3, "PW6B95-D3(BJ)": 21.7, "PBE0-D3(BJ)": 17.1, "r²SCAN-D4": 18.9}, {"member": "MoOF4 + Al(C2H5)3 → MoO(C2H5)F3 + Al(C2H5)2F", "note": "Its own record has doubts.", "ωB97M-V": -63.5, "PW6B95-D3(BJ)": -70.7, "PBE0-D3(BJ)": -59.0, "r²SCAN-D4": -60.3}, {"member": "MoOF4 + Al(CH3)3 → MoO(CH3)F3 + Al(CH3)2F", "note": "Its own record has doubts.", "ωB97M-V": -60.0, "PW6B95-D3(BJ)": -65.2, "PBE0-D3(BJ)": -55.1, "r²SCAN-D4": -55.8}, {"member": "MoOF4 + AlH(CH3)2 → MoH(O)F3 + Al(CH3)2F", "note": "Its own record has doubts.", "ωB97M-V": -136.9, "PW6B95-D3(BJ)": -136.1, "PBE0-D3(BJ)": -126.2, "r²SCAN-D4": -122.9}, {"member": "MoOF4 + AlH3 → MoH(O)F3 + AlH2F", "note": "Its own record has doubts.", "ωB97M-V": -120.6, "PW6B95-D3(BJ)": -122.3, "PBE0-D3(BJ)": -112.0, "r²SCAN-D4": -109.7}, {"member": "MoOF4 + BCl3 → MoOClF3 + BCl2F", "ωB97M-V": 9.5, "PW6B95-D3(BJ)": 8.0, "PBE0-D3(BJ)": 13.2, "r²SCAN-D4": 8.9}, {"member": "MoOF4 + CH3CH(CH3)OH → MoO(CH3CH(CH3)O)F3 + HF", "ωB97M-V": -1.1, "PW6B95-D3(BJ)": 1.4, "PBE0-D3(BJ)": -2.6, "r²SCAN-D4": -9.9}, {"member": "MoOF4 + CH3OH → MoO(CH3O)F3 + HF", "ωB97M-V": 4.5, "PW6B95-D3(BJ)": 7.6, "PBE0-D3(BJ)": 3.8, "r²SCAN-D4": -5.1}, {"member": "MoOF4 + H2O2 → MoO(OOH)F3 + HF", "ωB97M-V": 30.2, "PW6B95-D3(BJ)": 34.3, "PBE0-D3(BJ)": 30.2, "r²SCAN-D4": 17.8}, {"member": "MoOF4 + HCl → MoOClF3 + HF", "note": "Its own record has doubts.", "ωB97M-V": 46.2, "PW6B95-D3(BJ)": 47.1, "PBE0-D3(BJ)": 41.3, "r²SCAN-D4": 35.3}, {"member": "MoOF4 + HI → MoOF3I + HF", "note": "Its own record has doubts.", "ωB97M-V": 58.1, "PW6B95-D3(BJ)": 55.5, "PBE0-D3(BJ)": 49.0, "r²SCAN-D4": 45.4}, {"member": "MoOF4 + HN(CH3)2 → MoO(N(CH3)2)F3 + HF", "ωB97M-V": 21.2, "PW6B95-D3(BJ)": 24.1, "PBE0-D3(BJ)": 18.7, "r²SCAN-D4": 17.7}, {"member": "MoOF4 + N2H4 → MoO(NH2NH)F3 + HF", "ωB97M-V": -6.0, "PW6B95-D3(BJ)": -10.2, "PBE0-D3(BJ)": -12.8, "r²SCAN-D4": -19.4}, {"member": "MoOF4 + Si2Cl6 → MoO(SiCl3)F3 + SiCl3F", "ωB97M-V": 145.7, "PW6B95-D3(BJ)": 128.7, "PBE0-D3(BJ)": 146.4, "r²SCAN-D4": 141.0}, {"member": "MoOF4 + Si2H6 → MoH(O)F3 + SiH3SiH2F", "ωB97M-V": 76.7, "PW6B95-D3(BJ)": 72.0, "PBE0-D3(BJ)": 77.8, "r²SCAN-D4": 79.6}, {"member": "MoOF4 + SiCl4 → MoOClF3 + SiCl3F", "note": "Its own record has doubts.", "ωB97M-V": 69.5, "PW6B95-D3(BJ)": 66.9, "PBE0-D3(BJ)": 74.4, "r²SCAN-D4": 71.7}, {"member": "MoOF4 + SiH(CH3)3 → MoH(O)F3 + SiF(CH3)3", "note": "Its own record has doubts.", "ωB97M-V": 54.6, "PW6B95-D3(BJ)": 50.6, "PBE0-D3(BJ)": 56.3, "r²SCAN-D4": 56.6}, {"member": "MoOF4 + SiH2Cl2 → MoH(O)F3 + SiHCl2F", "ωB97M-V": 71.6, "PW6B95-D3(BJ)": 65.3, "PBE0-D3(BJ)": 70.0, "r²SCAN-D4": 69.2}, {"member": "MoOF4 + SiH2Cl2 → MoO(SiHCl2)F3 + HF", "ωB97M-V": 199.9, "PW6B95-D3(BJ)": 190.9, "PBE0-D3(BJ)": 179.8, "r²SCAN-D4": 180.7}, {"member": "MoOF4 + SiH2Cl2 → MoOClF3 + SiH2ClF", "ωB97M-V": 47.3, "PW6B95-D3(BJ)": 44.7, "PBE0-D3(BJ)": 52.2, "r²SCAN-D4": 49.9}, {"member": "MoOF4 + SiH2I2 → MoOF3I + SiH2FI", "note": "Its own record has doubts.", "ωB97M-V": 42.7, "PW6B95-D3(BJ)": 36.5, "PBE0-D3(BJ)": 44.1, "r²SCAN-D4": 46.6}, {"member": "MoOF4 + SiH3N(CH3)2 → MoO(N(CH3)2)F3 + SiH3F", "note": "Its own record has doubts.", "ωB97M-V": -26.5, "PW6B95-D3(BJ)": -25.5, "PBE0-D3(BJ)": -17.3, "r²SCAN-D4": -21.2}, {"member": "MoOF4 + SiH4 → MoO(SiH3)F3 + HF", "ωB97M-V": 187.7, "PW6B95-D3(BJ)": 180.5, "PBE0-D3(BJ)": 169.4, "r²SCAN-D4": 171.3}, {"member": "MoOF4 + SiHCl3 → MoO(SiCl3)F3 + HF", "ωB97M-V": 202.7, "PW6B95-D3(BJ)": 193.4, "PBE0-D3(BJ)": 183.2, "r²SCAN-D4": 184.2}, {"member": "MoOF4 + TiCl4 → MoOClF3 + TiCl3F", "note": "Its own record has doubts.", "ωB97M-V": 19.7, "PW6B95-D3(BJ)": 17.0, "PBE0-D3(BJ)": 23.7, "r²SCAN-D4": 20.2}], "agreement": {"margin": 4.0, "all methods": {"on_each_member's_sign": {"agree": 24, "disagree": 1, "too_close_to_tell": 1}, "on_each_pair's_order": {"agree": 303, "disagree": 5, "too_close_to_tell": 17}}, "PW6B95-D3(BJ) against ωB97M-V": {"on_each_member's_sign": {"agree": 25, "disagree": 0, "too_close_to_tell": 1}, "on_each_pair's_order": {"agree": 312, "disagree": 0, "too_close_to_tell": 13}, "mean_difference": -3.15, "mean_absolute_difference_as_percent_of_the_mean_size": 6.6, "mean_absolute_difference_in_changes_between_members_as_percent_of_their_mean_size": 5.6}, "PBE0-D3(BJ) against ωB97M-V": {"on_each_member's_sign": {"agree": 24, "disagree": 0, "too_close_to_tell": 2}, "on_each_pair's_order": {"agree": 312, "disagree": 0, "too_close_to_tell": 13}, "mean_difference": -1.23, "mean_absolute_difference_as_percent_of_the_mean_size": 8.7, "mean_absolute_difference_in_changes_between_members_as_percent_of_their_mean_size": 9.4}, "r²SCAN-D4 against ωB97M-V": {"on_each_member's_sign": {"agree": 24, "disagree": 1, "too_close_to_tell": 1}, "on_each_pair's_order": {"agree": 308, "disagree": 1, "too_close_to_tell": 16}, "mean_difference": -3.58, "mean_absolute_difference_as_percent_of_the_mean_size": 11.2, "mean_absolute_difference_in_changes_between_members_as_percent_of_their_mean_size": 10.9}}}]}